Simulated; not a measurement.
{"series": "Ordered monolayers: R–SH → RS* + ½ H₂; bare Cu(100); 4.51 molecules per nm²", "what_changes": "the tail", "about": "These values are gathered from the members' own records, and the series may have further members that aren't given here. A pair of members is compared in the methods that have both. The methods disagree on it if two put it in opposite orders, each by more than any stated margin, and it's otherwise too close to tell if one is within that margin. Signs are counted likewise. A percentage is null where the mean size is within the margin. Agreement between methods doesn't show that they're right.", "quantities": [{"quantity": "the energy of the equation, per molecule, in eV", "methods_and_checks": ["Plane-wave PAW DFT in VASP 6.6.1, at 0 K with no vibrations. rev-vdW-DF2 relaxed the structures, and r²SCAN+rVV10, optB88-vdW and BEEF-vdW are single points on those. These calculations missed our marks against measured monolayers, as their changes of work function are off by 69 to 87%, mostly too negative, and their energies are unchecked. A second, harder search of 55 random layers found a packing over 0.1 eV lower for 3 of them, by up to 0.3 eV (16%). It moved their changes of work function, which depend strongly on the packing, by about 0.14 eV (12%) on average, and by up to 1.6 eV."], "members": [{"member": "R = ethyl", "rev-vdW-DF2": -1.53, "r²SCAN+rVV10": -1.79, "optB88-vdW": -1.57, "BEEF-vdW": -1.12}, {"member": "R = butyl", "rev-vdW-DF2": -1.69, "r²SCAN+rVV10": -1.96, "optB88-vdW": -1.8, "BEEF-vdW": -1.29}, {"member": "R = phenyl", "rev-vdW-DF2": -1.75, "r²SCAN+rVV10": -2.07, "optB88-vdW": -1.83, "BEEF-vdW": -1.28}, {"member": "R = benzyl", "rev-vdW-DF2": -1.8, "r²SCAN+rVV10": -2.11, "optB88-vdW": -1.93, "BEEF-vdW": -1.23}, {"member": "R = octyl", "rev-vdW-DF2": -2.01, "r²SCAN+rVV10": -2.3, "optB88-vdW": -2.22, "BEEF-vdW": -1.52}, {"member": "R = 11-aminoundecyl", "rev-vdW-DF2": -2.39, "r²SCAN+rVV10": -2.68, "optB88-vdW": -2.72, "BEEF-vdW": -1.85}, {"member": "R = 11-hydroxyundecyl", "rev-vdW-DF2": -2.37, "r²SCAN+rVV10": -2.65, "optB88-vdW": -2.7, "BEEF-vdW": -1.83}, {"member": "R = undec-10-enyl", "rev-vdW-DF2": -2.26, "r²SCAN+rVV10": -2.55, "optB88-vdW": -2.55, "BEEF-vdW": -1.73}, {"member": "R = undecyl", "rev-vdW-DF2": -2.27, "r²SCAN+rVV10": -2.55, "optB88-vdW": -2.57, "BEEF-vdW": -1.74}, {"member": "R = 12,12,12-trifluorododecyl", "rev-vdW-DF2": -2.4, "r²SCAN+rVV10": -2.7, "optB88-vdW": -2.8, "BEEF-vdW": -1.94}, {"member": "R = biphenyl-4-yl", "rev-vdW-DF2": -2.13, "r²SCAN+rVV10": -2.48, "optB88-vdW": -2.35, "BEEF-vdW": -1.51}, {"member": "R = dodecyl", "rev-vdW-DF2": -2.36, "r²SCAN+rVV10": -2.66, "optB88-vdW": -2.7, "BEEF-vdW": -1.82}, {"member": "R = octadecyl", "rev-vdW-DF2": -2.89, "r²SCAN+rVV10": -3.18, "optB88-vdW": -3.46, "BEEF-vdW": -2.26}], "agreement": {"margin": 0.1, "all methods": {"on_each_member's_sign": {"agree": 13, "disagree": 0}, "on_each_pair's_order": {"agree": 61, "disagree": 0, "too_close_to_tell": 17}}, "r²SCAN+rVV10 against rev-vdW-DF2": {"on_each_member's_sign": {"agree": 13, "disagree": 0}, "on_each_pair's_order": {"agree": 63, "disagree": 0, "too_close_to_tell": 15}, "mean_difference": -0.295, "mean_absolute_difference_as_percent_of_the_mean_size": 13.8, "mean_absolute_difference_in_changes_between_members_as_percent_of_their_mean_size": 5.9}, "optB88-vdW against rev-vdW-DF2": {"on_each_member's_sign": {"agree": 13, "disagree": 0}, "on_each_pair's_order": {"agree": 66, "disagree": 0, "too_close_to_tell": 12}, "mean_difference": -0.258, "mean_absolute_difference_as_percent_of_the_mean_size": 12.0, "mean_absolute_difference_in_changes_between_members_as_percent_of_their_mean_size": 39.4}, "BEEF-vdW against rev-vdW-DF2": {"on_each_member's_sign": {"agree": 13, "disagree": 0}, "on_each_pair's_order": {"agree": 63, "disagree": 0, "too_close_to_tell": 15}, "mean_difference": 0.518, "mean_absolute_difference_as_percent_of_the_mean_size": 24.2, "mean_absolute_difference_in_changes_between_members_as_percent_of_their_mean_size": 19.0}}}, {"quantity": "the change of work function, in eV", "methods_and_checks": ["Plane-wave PAW DFT in VASP 6.6.1, at 0 K with no vibrations. rev-vdW-DF2 relaxed the structures, and r²SCAN+rVV10, optB88-vdW and BEEF-vdW are single points on those. These calculations missed our marks against measured monolayers, as their changes of work function are off by 69 to 87%, mostly too negative, and their energies are unchecked. A second, harder search of 55 random layers found a packing over 0.1 eV lower for 3 of them, by up to 0.3 eV (16%). It moved their changes of work function, which depend strongly on the packing, by about 0.14 eV (12%) on average, and by up to 1.6 eV."], "members": [{"member": "R = ethyl", "rev-vdW-DF2": -1.32, "r²SCAN+rVV10": -1.36, "optB88-vdW": -1.29, "BEEF-vdW": -1.14}, {"member": "R = butyl", "rev-vdW-DF2": -1.4, "r²SCAN+rVV10": -1.43, "optB88-vdW": -1.34, "BEEF-vdW": -1.23}, {"member": "R = phenyl", "rev-vdW-DF2": -1.52, "r²SCAN+rVV10": -1.57, "optB88-vdW": -1.48, "BEEF-vdW": -1.35}, {"member": "R = benzyl", "rev-vdW-DF2": -1.36, "r²SCAN+rVV10": -1.39, "optB88-vdW": -1.33, "BEEF-vdW": -1.19}, {"member": "R = octyl", "rev-vdW-DF2": -1.92, "r²SCAN+rVV10": -1.98, "optB88-vdW": -1.85, "BEEF-vdW": -1.76}, {"member": "R = 11-aminoundecyl", "rev-vdW-DF2": -2.18, "r²SCAN+rVV10": -2.23, "optB88-vdW": -2.05, "BEEF-vdW": -2.0}, {"member": "R = 11-hydroxyundecyl", "rev-vdW-DF2": -1.88, "r²SCAN+rVV10": -1.94, "optB88-vdW": -1.82, "BEEF-vdW": -1.71}, {"member": "R = undec-10-enyl", "rev-vdW-DF2": -1.56, "r²SCAN+rVV10": -1.6, "optB88-vdW": -1.52, "BEEF-vdW": -1.39}, {"member": "R = undecyl", "rev-vdW-DF2": -1.84, "r²SCAN+rVV10": -1.9, "optB88-vdW": -1.79, "BEEF-vdW": -1.67}, {"member": "R = 12,12,12-trifluorododecyl", "rev-vdW-DF2": 0.24, "r²SCAN+rVV10": 0.23, "optB88-vdW": 0.27, "BEEF-vdW": 0.43}, {"member": "R = biphenyl-4-yl", "rev-vdW-DF2": -1.34, "r²SCAN+rVV10": -1.37, "optB88-vdW": -1.28, "BEEF-vdW": -1.17}, {"member": "R = dodecyl", "rev-vdW-DF2": -1.91, "r²SCAN+rVV10": -1.96, "optB88-vdW": -1.87, "BEEF-vdW": -1.74}, {"member": "R = octadecyl", "rev-vdW-DF2": -1.91, "r²SCAN+rVV10": -1.96, "optB88-vdW": -1.84, "BEEF-vdW": -1.74}], "agreement": {"margin": 0.3, "all methods": {"on_each_member's_sign": {"agree": 12, "disagree": 0, "too_close_to_tell": 1}, "on_each_pair's_order": {"agree": 46, "disagree": 0, "too_close_to_tell": 32}}, "r²SCAN+rVV10 against rev-vdW-DF2": {"on_each_member's_sign": {"agree": 12, "disagree": 0, "too_close_to_tell": 1}, "on_each_pair's_order": {"agree": 48, "disagree": 0, "too_close_to_tell": 30}, "mean_difference": -0.0431, "mean_absolute_difference_as_percent_of_the_mean_size": 2.7, "mean_absolute_difference_in_changes_between_members_as_percent_of_their_mean_size": 2.9}, "optB88-vdW against rev-vdW-DF2": {"on_each_member's_sign": {"agree": 12, "disagree": 0, "too_close_to_tell": 1}, "on_each_pair's_order": {"agree": 46, "disagree": 0, "too_close_to_tell": 32}, "mean_difference": 0.0546, "mean_absolute_difference_as_percent_of_the_mean_size": 3.5, "mean_absolute_difference_in_changes_between_members_as_percent_of_their_mean_size": 4.8}, "BEEF-vdW against rev-vdW-DF2": {"on_each_member's_sign": {"agree": 12, "disagree": 0, "too_close_to_tell": 1}, "on_each_pair's_order": {"agree": 48, "disagree": 0, "too_close_to_tell": 30}, "mean_difference": 0.172, "mean_absolute_difference_as_percent_of_the_mean_size": 11.0, "mean_absolute_difference_in_changes_between_members_as_percent_of_their_mean_size": 1.2}}}]}